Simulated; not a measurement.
{"property": "migration barrier, by several methods", "host": "GaSb", "host_structure": "zinc-blende", "defect": "interstitial Sn", "charge": 2, "unpaired_electrons": 0, "definition": "The highest point of the lowest path that was found on which the guest can travel without end in at least one direction, counted from the defect's lowest form (a form is a relaxed local minimum), at a fixed charge and spin. As for diffusion in equilibrium, the path needn't pass through that form, though a guest that starts there has to get out of it first. The guest may take a host atom's site while that atom stays beside it (within 3.3 Å for the lowest form, unless the path has a lower one, and about 4.7 Å on the way, or 0.3 Å more in the larger cell). It leaves out the energy to form the defect, and any trapping at others. That path is r²SCAN's, for travel in all three dimensions. A rough first look in r²SCAN tried the charges +4, +2 and 0, and set aside +4 and 0, for which it had no lowest form that held its carriers. This one was taken as the only one left. It needn't be the stable one at a given Fermi level.", "in_every_method": "The structures are r²SCAN's, in fixed supercells on the host's r²SCAN lattice, and the other methods' values are at those. A method shares the doubts of those that it builds on. There is no zero-point, thermal or spin–orbit term, and the two functionals have no added dispersion term. The values are for supercells with no spin polarisation, and a state with opposite moments on two parts of the defect can be lower. A charged cell has a uniform background, and no correction, which would nearly cancel in a barrier.", "check_against_measurements": "The measured barriers were of guests and vacancies, mostly in silicon, all under 2.1 eV, and none of a halogen. RPA+ and CCSD(T) came no nearer than r²SCAN. The search can miss a lower form or path, which no later method would mend, and a measured barrier can include trapping or be along a harder direction.", "methods": [{"method": "r²SCAN", "program": "dft", "how": "Plane-wave PAW DFT, on the host's r²SCAN lattice, with the supercell fixed and all atoms free. Forms were relaxed from many starts and joined by climbing-image elastic bands, in r²SCAN at 420 eV, in 64 sites with 2×2×2 k-points. The search then went on from its low forms and hops in 128 sites with one mean-value k-point. In all it took 84 relaxations and 51 bands in r²SCAN. r²SCAN's barrier is from single points on the deciding structures, at 520 eV with 2×2×2 k-points. Those runs were made earlier, and aren't among the times below.", "known_error": "It missed 20 measured barriers in covalent semiconductors by 0.11 eV on average (at worst 0.75 too low).", "barrier_eV": 1.44}, {"method": "HSE06", "program": "dft", "how": "r²SCAN's value, plus the change from r²SCAN to HSE06 in self-consistent single points, in 64 sites at 520 eV with 2×2×2 k-points.", "known_error": "It missed 20 measured barriers in covalent semiconductors by 0.14 eV on average (at worst 0.76 too low).", "barrier_eV": 1.52}, {"method": "RPA+ on r²SCAN's orbitals", "program": "dft", "how": "r²SCAN's value, plus the change from r²SCAN to exact exchange with random-phase correlation and a local short-range correction, evaluated once on r²SCAN's orbitals. That is for the whole cell of 64 sites at 500 eV, without the cores' correlation, at the one k-point (½, ½, 0).", "known_error": "It missed 19 measured barriers in covalent semiconductors by 0.11 eV on average (at worst 0.78 too low). Another k-point moved its change by up to 0.24 eV in a test with a small gap, and by 0.03 or less in four others.", "doubts": ["Some of these results are doubtful; see the notes after them."], "barrier_eV": 1.38, "each_run_with_its_scf": ["73.5 minutes on 32 vCPUs, with 29 GiB", "39.8 minutes on 32 vCPUs, with 29 GiB"], "notes_on_the_results": {"doubts": ["r²SCAN's gap at that k-point is only 0.37 eV in one structure, and the RPA is unsure at small gaps."]}}, {"method": "RPA+ on HSE06's orbitals", "program": "dft", "how": "HSE06's value, plus the change from HSE06 to exact exchange with random-phase correlation and a local short-range correction, evaluated once on HSE06's orbitals. That is for the whole cell of 64 sites at 500 eV, without the cores' correlation, at the one k-point (½, ½, 0).", "known_error": "It missed 20 measured barriers in covalent semiconductors by 0.11 eV on average (at worst 0.77 too low). Other k-points moved its change by up to 0.05 eV in five hops in Si and Ge.", "doubts": ["Some of these results are doubtful; see the notes after them."], "barrier_eV": 1.42, "each_run_with_its_scf": ["64.8 minutes on 32 vCPUs, with 38 GiB", "66.8 minutes on 32 vCPUs, with 38 GiB"], "notes_on_the_results": {"doubts": ["The program warned of gap_may_close, as given below."]}}, {"method": "CCSD(T) embedded in RPA+", "program": "dft", "how": "The value in RPA+ on HSE06's orbitals, plus the change when coupled cluster with singles, doubles and perturbative triples replaces it for a region around the defect, in the same cell and at the same k-point. It keeps about 8 to 11 virtual natural orbitals for each occupied one, with an MP2 correction for more. The rest of the crystal stays in RPA+.", "known_error": "It missed 20 measured barriers in covalent semiconductors by 0.11 eV on average (at worst 0.73 too low). A larger region or more virtual orbitals moved it by up to 0.03 eV in five simple closed-shell hops.", "why_null": "It wasn't run, since a region of whole shells, with all the nearest neighbours of the atoms that change, would have over about 48 occupied orbitals, the limit that was set for these machines' memory.", "barrier_eV": null}], "warnings_in_those_runs": {"gap_may_close": "In an SCF for embedding: The band gap may be spurious or overestimated because this calculation uses exact exchange with too few k-points."}, "structures": {"about": "r²SCAN's places in the smaller cell, in Å, of the atoms near the change, at the minimum and then at the saddle, where like atoms are paired by nearness. The saddle needn't lie beside the minimum, so the arrows needn't show a single hop, and an atom's periodic image may be nearer to the guest than the place that is shown.", "unit_cell_ang": [[6.132, 0.0, 0.0], [0.0, 6.132, 0.0], [0.0, 0.0, 6.132]], "supercell_ang": [[0.0, 0.0, 12.265], [12.265, 0.0, 0.0], [0.0, 12.265, 0.0]], "atoms": ["Sn 0.00 0.00 0.00 → -0.77 0.91 -0.91", "Ga -1.69 -1.69 1.69 → -1.07 -1.15 1.15", "Sb 1.58 -1.68 1.68 → 1.54 -1.48 1.48", "Ga -3.23 -0.02 3.23 → -3.24 -0.12 3.26", "Ga -0.02 -3.23 3.23 → -0.01 -3.09 3.09", "Ga -3.23 -3.23 0.02 → -3.25 -3.25 0.12", "Sb 1.62 1.61 -1.61 → 1.77 1.70 -1.70", "Sb -1.68 -1.68 -1.58 → -1.77 -1.78 -1.58", "Sb -1.68 1.58 1.68 → -1.77 1.58 1.78", "Sb -1.60 -1.60 4.73 → -1.58 -1.62 4.68", "Sb -4.73 -1.60 1.60 → -4.71 -1.60 1.61", "Sb -1.60 -4.73 1.60 → -1.58 -4.68 1.62", "Ga -0.09 3.05 -3.05 → 0.04 3.15 -3.15"]}, "run_times": ["r²SCAN single point, in the DFT code, 2 runs (65 atoms): 22 to 27 s each on 16 vCPUs (AMD EPYC).", "HSE06 single point, in the DFT code, 2 runs (65 atoms): 211 to 251 s each on 16 vCPUs (AMD EPYC).", "RPA+ single point on r²SCAN's orbitals, in the DFT code, 2 runs (65 atoms): 2,391 to 4,412 s each on 32 vCPUs (AMD EPYC, Intel Xeon).", "RPA+ single point on HSE06's orbitals, in the DFT code, 2 runs (65 atoms): 3,890 to 4,010 s each on 32 vCPUs (Intel Xeon)."]}